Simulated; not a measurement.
{"formula": "Ba7Zr(BO3)6", "space_group": "R-3", "property": "orbital make-up of the electronic states", "method": {"name": "r²SCAN, with Löwdin's projections of the states", "program": "our DFT code", "known_error": "In our tests on 61 crystals, our DFT code and VASP agreed within 0.05 eV on a centre and 1 point on a share nine times in ten, but another choice of orbitals often changes a share by 10 to 60% of itself, and typically moves a centre by 0.1 eV, or by 0.3 for an early metal's d and 0.7 for a metal's p."}, "notes": ["Our DFT code projects the states on free atoms' orbitals, made orthogonal by Löwdin's method, and our own script averages over energy, so counts and shares are approximate.", "A shell's centre is the mean energy of the middle 80% of its filled states, over all its element's atoms, and its marks are the means around their 10% and 90% points. Its count includes its share of the bonds, so a formally empty shell has one too.", "What a shell has below the lowest energy that is counted, as in the 2s bands of N, O and F, is left out, so its count can be short.", "Energies are from the valence-band top, and states are counted down to −12 eV, or −17 for Ba 5p. A shell may have gaps between its marks, so its centre is a mean and needn't be a level. Weight in a distant band can pull a mark far out, and the centre too.", "The shares of the highest filled and the lowest empty state are means over any states that are degenerate with them. Those within 0.3 eV can differ, since a flatter band nearby can outweigh that state.", "The rest of the states lies in shells that aren't named, such as most elements' outer s, or in no orbital, as between the atoms. Most metals' empty p shells aren't projected on, so their neighbours' counts and shares take in part of that weight.", "The empty d shell of Ba is projected on for the shares, and not for the counts.", "The d shell of Ba is wide enough to take in part of the neighbours' states, so its weight in the filled states can be too high.", "These states are calculated without spin–orbit coupling, which would split Ba 5p.", "The remaining notes are on the crystal's structure and ground state.", "The gap in r²SCAN is typically 20 to 30% too narrow, by our tests."], "structure": {"cell": {"a": 13.146, "c": 9.697}, "sites": [["Ba", "3a", 0, 0, 0], ["Ba", "18f", 0.0396, 0.4667, 0.309], ["Zr", "3b", 0, 0, 0.5], ["B", "18f", 0.0583, 0.1952, 0.248], ["O", "18f", -0.0032, 0.7459, 0.7961], ["O", "18f", 0.0382, 0.1495, 0.3839], ["O", "18f", 0.0443, 0.8656, 0.1677]], "relaxed_in": "r²SCAN", "starting_structure": "a guess, made by putting other elements into another crystal's structure, and relaxing or resizing it with learned potentials"}, "values": {"filled_shells": {"Ba 5p": {"electrons_per_atom": 5.9, "centre_eV": -10.51, "lower_mark_eV": -10.8, "upper_mark_eV": -9.3}, "Zr 4d": {"electrons_per_atom": 1.8, "centre_eV": -4.0, "lower_mark_eV": -6.3, "upper_mark_eV": -1.6}, "B 2p": {"electrons_per_atom": 1.1, "centre_eV": -3.9, "lower_mark_eV": -5.8, "upper_mark_eV": -2.8}, "O 2p": {"electrons_per_atom": 5.1, "centre_eV": -2.34, "lower_mark_eV": -5.2, "upper_mark_eV": -0.4}}, "shares_within_0.3_eV_of_the_valence_band_top_percent": {"O 2p": 93, "Ba 5d": 3, "the rest": 3}, "shares_within_0.3_eV_of_the_conduction_band_bottom_percent": {"Zr 4d": 70, "O 2p": 12, "Ba 5d": 9, "B 2p": 4, "the rest": 5}, "shares_of_the_highest_filled_state_percent": {"O 2p": 95, "Ba 5d": 2, "the rest": 3}, "shares_of_the_lowest_empty_state_percent": {"Zr 4d": 61, "Ba 5d": 7, "O 2p": 7, "B 2p": 2, "the rest": 23}}, "ground_state": {"method": "r²SCAN", "program": "our DFT code", "energy_above_hull_meV_per_atom": 0, "magnetic_order": "none"}, "notes_on_the_results": {"notes": ["The highest energy at which Ba 5p holds most of the states is −10.04 eV, and the next band begins 3.65 eV above that."]}, "run_times": {"this_property": ["Our DFT code, r²SCAN single point with density of states, 2 runs (32 atoms, 4×4×4 k-mesh, 8×8×8 k-mesh for the density of states): 57 to 68 s each on 16 vCPUs (AMD EPYC).", "Of these, the runs added for the analysis of the shells (methods run: r²SCAN) used 15 vCPU-minutes.", "Of these, the runs added for the analysis of the band edges (methods run: r²SCAN) used 18 vCPU-minutes.", "A calculation may also rest on runs that weren't added for it."]}}